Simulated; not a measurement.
{"series": "Thermal ALD on Mo₃Si(110) from Mo(CO)6", "what_changes": "the co-reactant", "about": "These values are gathered from the members' own records, and the series may have further members that aren't given here. A pair of members is compared in the methods that have both. The methods disagree on it if two put it in opposite orders, each by more than any stated margin, and it's otherwise too close to tell if one is within that margin. Signs are counted likewise. A percentage is null where the mean size is within the margin. Agreement between methods doesn't show that they're right.", "quantities": [{"quantity": "the width of the film's window of self-limited growth up to 400 °C, in K (25 for each temperature in it)", "methods_and_checks": ["Our own mean-field simulations of thermal ALD on one face of the film, every 25 °C from 50 to 650 °C, with rate constants from plane-wave DFT: rev-vdW-DF2's structures and vibrations, and each functional's single points. Doses are 10 Pa of the precursor for 2 s and 100 Pa of each co-reactant for 10 s. optB88-vdW is close kin to rev-vdW-DF2, and RPBE has no dispersion, which can give a molecule a false barrier to landing. The model has only the film's own surface and buries free carbon only where a quantity says so, so it can miss the decomposition that ends a real window. It assumes that by-products never return, so that an uphill cycle can run, that a dose of Si or B limits itself, and that just one layer of a compound film can react in a cycle, and mixes freely. It also assumes that H and a co-reactant's own species don't crowd the precursor's, though in DFT's layers they do. Many windows rest on that, so a note gives rev-vdW-DF2's value with shared crowding where it differs. Each cycle has its own list of steps, whose choice can change a carbon-bearing precursor's growth hundreds of times, and decide whether there is any. A full layer can jam, since a step's products need their whole size in it, which can give a false lack of growth. Growth can be very sensitive to those sizes: making one residue 7% smaller cut one cycle's a hundredfold, and giving fragments that differ only in H their own sizes, in place of one, moved some onsets by over 200 K, in several functionals alike. Growth counts as the film's where it's near its composition, the precursor doesn't go on depositing with its residues, and no one foreign solid stays favoured, with over one atom a nm² of its foreign elements on the face, through all the doses (in unlimited growth, the precursor's) of the last cycle, or of most of the last ones where they swing. One usually is after some dose, so a real film may be impure. Growth doesn't count as self-limited where a longer dose of the precursor, or of a co-reactant with Al or Zn, was found to raise the deposit steeply, to several layers. All four functionals put every checked deposition from a halide, a carbonyl or RuO4 too far uphill, by about half of its enthalpy's mean size, so a lack of growth, or etching, may be false even where they agree. This model missed our pass mark against published processes (70% of each outcome right, and temperatures within 50 K, better than guessing their median and 75% in order). So did an earlier version, whose cases guided its changes. It ran at its own doses, on flat faces, and is fitted to no case, but wasn't built blind to any. Growth counted, self-limited or not, at any temperature that the paper tried, unless one foreign solid stayed favoured. The figures are rev-vdW-DF2's. Its new cases are too few for a pass. Of 6 processes that grew the metal, it grew it in 3, but all of those are just old cases with one more dose. In 6 that grew an oxide or a nitride, it grew no metal, but nothing else either. For 7 precursors, its temperatures of decomposition were a mean 219 K from the published ones (42% of the absolute temperature; +162 K with its sign), or 120 K (23%; +40 K) if their carbon can become graphite, against 85 K for guessing their median. Many of the published ones are only upper bounds, and one is disputed. On the old cases, which are no test of the changes, it grew the metal in 19 of the 24 that did (RPBE in 4, and rev-vdW-DF2 in 2 if every adsorbate crowds every other), and wrongly in 3 of the 11 that didn't. It was off by 78 K (16%; +58 K) in 18 lowest reported temperatures of growth, against 47 K for guessing, and by 267 K (50%; +255 K) in 8 of decomposition, or 126 K (24%; +37 K) with graphite, against 86 K. Temperatures outside 50 to 650 °C count as those ends, and without graphite 9 of the 15 precursors didn't decompose below 650 °C. Most of the processes that grew the metal burn the ligands of Ru, Rh or Ir, and none confirms the model's growth from a chloride, or of a silicide or an aluminide. The model also missed our pass mark on published processes for Co, Cu, Ni, Pt, W and four nitrides, with no silicide or aluminide among them. They were listed beforehand, but the model was then changed after runs on closely related cycles, and a few weren't calculated. In rev-vdW-DF2 it grew the metal in 13 of 15 that did (7 if every adsorbate crowds every other, and 4 in RPBE), though two of those were only a Cu precursor's own decomposition. The count stayed at 13 until more of nitrogen's steps were added, which made it 14, but that came after these results had been seen, so the gain is no test. It grew the metal in just 2 of 12 more that had been set aside as poorer tests. It grew a conducting nitride in 2 of 10 that did, and only from 450 °C. Of 28 that gave an oxide, another nitride or nothing, it wrongly grew the conductor in 11 (4 with that crowding), and nothing in 14. With O₂ or O₃ as the only co-reactant, all 12 processes of Co, Cu, Ni and W really gave oxides, but it gave the metal in 7. It was off by a mean 122 K (23% of the absolute temperature; +89 K with its sign) in 11 lowest reported temperatures of growth, most of all on the nitrides, against 79 K for guessing their median. In 11 temperatures of decomposition, many only bounds and none on Cu or Ni, it was off by 264 K (51%; +264 K), or 135 K (26%; +84 K) with graphite, against 66 K. Those figures count as 650 °C the 2 that didn't grow below that, and the 7 that didn't decompose (1 with graphite)."], "members": [{"member": "Si2Cl6 and then H2", "note": "Any metal from the precursor by itself grows at this compound face's rates, though it would soon cover the face, so such growth may be false. The precursor's carbon has no sink in the model's main runs, so any that stays shuts the face, and limits the growth by assumption. A lack of deposition by the precursor alone, or a window's upper end, is therefore no sign that it's stable. In the other limit, if its carbon can also become graphite with no barrier, which may be too easy, the precursor alone still stops up to 650 °C in rev-vdW-DF2. Other residues, or fragments that don't reach bare C, can still shut the face, so that is no sign of stability either. ", "rev-vdW-DF2": 0.0, "r²SCAN+rVV10": 0.0, "optB88-vdW": 0.0, "RPBE": 0.0}, {"member": "Si2H6", "note": "Any metal from the precursor by itself grows at this compound face's rates, though it would soon cover the face, so such growth may be false. The precursor's carbon has no sink in the model's main runs, so any that stays shuts the face, and limits the growth by assumption. A lack of deposition by the precursor alone, or a window's upper end, is therefore no sign that it's stable. In the other limit, if its carbon can also become graphite with no barrier, which may be too easy, the precursor alone still stops up to 650 °C in rev-vdW-DF2. Other residues, or fragments that don't reach bare C, can still shut the face, so that is no sign of stability either.", "rev-vdW-DF2": 0.0, "r²SCAN+rVV10": 0.0, "optB88-vdW": 0.0, "RPBE": 0.0}, {"member": "Si3H8", "note": "Any metal from the precursor by itself grows at this compound face's rates, though it would soon cover the face, so such growth may be false. The precursor's carbon has no sink in the model's main runs, so any that stays shuts the face, and limits the growth by assumption. A lack of deposition by the precursor alone, or a window's upper end, is therefore no sign that it's stable. In the other limit, if its carbon can also become graphite with no barrier, which may be too easy, the precursor alone still stops up to 650 °C in rev-vdW-DF2. Other residues, or fragments that don't reach bare C, can still shut the face, so that is no sign of stability either.", "rev-vdW-DF2": 0.0, "r²SCAN+rVV10": 0.0, "optB88-vdW": 0.0, "RPBE": 0.0}, {"member": "SiCl4 and then H2", "note": "Any metal from the precursor by itself grows at this compound face's rates, though it would soon cover the face, so such growth may be false. The precursor's carbon has no sink in the model's main runs, so any that stays shuts the face, and limits the growth by assumption. A lack of deposition by the precursor alone, or a window's upper end, is therefore no sign that it's stable. In the other limit, if its carbon can also become graphite with no barrier, which may be too easy, the precursor alone still stops up to 650 °C in rev-vdW-DF2. Other residues, or fragments that don't reach bare C, can still shut the face, so that is no sign of stability either. ", "rev-vdW-DF2": 0.0, "r²SCAN+rVV10": 0.0, "optB88-vdW": 0.0, "RPBE": 0.0}, {"member": "SiH2Cl2", "note": "Any metal from the precursor by itself grows at this compound face's rates, though it would soon cover the face, so such growth may be false. The precursor's carbon has no sink in the model's main runs, so any that stays shuts the face, and limits the growth by assumption. A lack of deposition by the precursor alone, or a window's upper end, is therefore no sign that it's stable. In the other limit, if its carbon can also become graphite with no barrier, which may be too easy, the precursor alone still stops up to 650 °C in rev-vdW-DF2. Other residues, or fragments that don't reach bare C, can still shut the face, so that is no sign of stability either. ", "rev-vdW-DF2": 0.0, "r²SCAN+rVV10": 0.0, "optB88-vdW": 0.0, "RPBE": 0.0}, {"member": "SiH2I2", "note": "Any metal from the precursor by itself grows at this compound face's rates, though it would soon cover the face, so such growth may be false. The precursor's carbon has no sink in the model's main runs, so any that stays shuts the face, and limits the growth by assumption. A lack of deposition by the precursor alone, or a window's upper end, is therefore no sign that it's stable. In the other limit, if its carbon can also become graphite with no barrier, which may be too easy, the precursor alone still stops up to 650 °C in rev-vdW-DF2. Other residues, or fragments that don't reach bare C, can still shut the face, so that is no sign of stability either. ", "rev-vdW-DF2": 0.0, "r²SCAN+rVV10": 0.0, "optB88-vdW": 0.0, "RPBE": 0.0}, {"member": "SiH3CH3", "note": "Any metal from the precursor by itself grows at this compound face's rates, though it would soon cover the face, so such growth may be false. The precursor's carbon has no sink in the model's main runs, so any that stays shuts the face, and limits the growth by assumption. A lack of deposition by the precursor alone, or a window's upper end, is therefore no sign that it's stable. In the other limit, if its carbon can also become graphite with no barrier, which may be too easy, the precursor alone still stops up to 650 °C in rev-vdW-DF2. Other residues, or fragments that don't reach bare C, can still shut the face, so that is no sign of stability either.", "rev-vdW-DF2": 0.0, "r²SCAN+rVV10": 0.0, "optB88-vdW": 0.0, "RPBE": 0.0}, {"member": "SiH3Cl", "note": "Any metal from the precursor by itself grows at this compound face's rates, though it would soon cover the face, so such growth may be false. The precursor's carbon has no sink in the model's main runs, so any that stays shuts the face, and limits the growth by assumption. A lack of deposition by the precursor alone, or a window's upper end, is therefore no sign that it's stable. In the other limit, if its carbon can also become graphite with no barrier, which may be too easy, the precursor alone still stops up to 650 °C in rev-vdW-DF2. Other residues, or fragments that don't reach bare C, can still shut the face, so that is no sign of stability either.", "rev-vdW-DF2": 0.0, "r²SCAN+rVV10": 0.0, "optB88-vdW": 0.0, "RPBE": 0.0}, {"member": "SiH3N(CH3)2", "note": "Any metal from the precursor by itself grows at this compound face's rates, though it would soon cover the face, so such growth may be false. The precursor's carbon has no sink in the model's main runs, so any that stays shuts the face, and limits the growth by assumption. A lack of deposition by the precursor alone, or a window's upper end, is therefore no sign that it's stable. In the other limit, if its carbon can also become graphite with no barrier, which may be too easy, the precursor alone still stops up to 650 °C in rev-vdW-DF2. Other residues, or fragments that don't reach bare C, can still shut the face, so that is no sign of stability either.", "rev-vdW-DF2": 0.0, "r²SCAN+rVV10": 0.0, "optB88-vdW": 0.0, "RPBE": 0.0}, {"member": "SiH4", "note": "Any metal from the precursor by itself grows at this compound face's rates, though it would soon cover the face, so such growth may be false. The precursor's carbon has no sink in the model's main runs, so any that stays shuts the face, and limits the growth by assumption. A lack of deposition by the precursor alone, or a window's upper end, is therefore no sign that it's stable. In the other limit, if its carbon can also become graphite with no barrier, which may be too easy, the precursor alone still stops up to 650 °C in rev-vdW-DF2. Other residues, or fragments that don't reach bare C, can still shut the face, so that is no sign of stability either.", "rev-vdW-DF2": 0.0, "r²SCAN+rVV10": 0.0, "optB88-vdW": 0.0, "RPBE": 0.0}, {"member": "SiH4 and then H2", "note": "Any metal from the precursor by itself grows at this compound face's rates, though it would soon cover the face, so such growth may be false. The precursor's carbon has no sink in the model's main runs, so any that stays shuts the face, and limits the growth by assumption. A lack of deposition by the precursor alone, or a window's upper end, is therefore no sign that it's stable. In the other limit, if its carbon can also become graphite with no barrier, which may be too easy, the precursor alone still stops up to 650 °C in rev-vdW-DF2. Other residues, or fragments that don't reach bare C, can still shut the face, so that is no sign of stability either.", "rev-vdW-DF2": 0.0, "r²SCAN+rVV10": 0.0, "optB88-vdW": 0.0, "RPBE": 0.0}, {"member": "SiHCl3 and then H2", "note": "Any metal from the precursor by itself grows at this compound face's rates, though it would soon cover the face, so such growth may be false. The precursor's carbon has no sink in the model's main runs, so any that stays shuts the face, and limits the growth by assumption. A lack of deposition by the precursor alone, or a window's upper end, is therefore no sign that it's stable. In the other limit, if its carbon can also become graphite with no barrier, which may be too easy, the precursor alone still stops up to 650 °C in rev-vdW-DF2. Other residues, or fragments that don't reach bare C, can still shut the face, so that is no sign of stability either. ", "rev-vdW-DF2": 0.0, "r²SCAN+rVV10": 0.0, "optB88-vdW": 0.0, "RPBE": 0.0}], "agreement": {"margin": 25.0, "all methods but RPBE": {"on_each_member's_sign": {"agree": 0, "disagree": 0, "too_close_to_tell": 12}, "on_each_pair's_order": {"agree": 0, "disagree": 0, "too_close_to_tell": 66}}, "all methods": {"on_each_member's_sign": {"agree": 0, "disagree": 0, "too_close_to_tell": 12}, "on_each_pair's_order": {"agree": 0, "disagree": 0, "too_close_to_tell": 66}}, "r²SCAN+rVV10 against rev-vdW-DF2": {"on_each_member's_sign": {"agree": 0, "disagree": 0, "too_close_to_tell": 12}, "on_each_pair's_order": {"agree": 0, "disagree": 0, "too_close_to_tell": 66}, "mean_difference": 0.0, "mean_absolute_difference_as_percent_of_the_mean_size": null, "mean_absolute_difference_in_changes_between_members_as_percent_of_their_mean_size": null}, "optB88-vdW against rev-vdW-DF2": {"on_each_member's_sign": {"agree": 0, "disagree": 0, "too_close_to_tell": 12}, "on_each_pair's_order": {"agree": 0, "disagree": 0, "too_close_to_tell": 66}, "mean_difference": 0.0, "mean_absolute_difference_as_percent_of_the_mean_size": null, "mean_absolute_difference_in_changes_between_members_as_percent_of_their_mean_size": null}, "RPBE against rev-vdW-DF2": {"on_each_member's_sign": {"agree": 0, "disagree": 0, "too_close_to_tell": 12}, "on_each_pair's_order": {"agree": 0, "disagree": 0, "too_close_to_tell": 66}, "mean_difference": 0.0, "mean_absolute_difference_as_percent_of_the_mean_size": null, "mean_absolute_difference_in_changes_between_members_as_percent_of_their_mean_size": null}}}]}